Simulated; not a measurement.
{"formula": "K4ZrS4", "space_group": "P-1", "property": "orbital make-up of the electronic states", "method": {"name": "r²SCAN+rVV10, with Löwdin's projections of the states", "program": "our DFT code", "known_error": "In our tests on 61 crystals, our DFT code and VASP agreed within 0.05 eV on a centre and 1 point on a share nine times in ten, but another choice of orbitals often changes a share by 10 to 60% of itself, and typically moves a centre by 0.1 eV, or by 0.3 for an early metal's d and 0.7 for a metal's p."}, "notes": ["Our DFT code projects the states on free atoms' orbitals, made orthogonal by Löwdin's method, and our own script averages over energy, so counts and shares are approximate.", "A shell's centre is the mean energy of the middle 80% of its filled states, over all its element's atoms, and its marks are the means around their 10% and 90% points. Its count includes its share of the bonds, so a formally empty shell has one too.", "Energies are from the valence-band top, and states are counted down to −17 eV. A shell may have gaps between its marks, so its centre is a mean and needn't be a level. Weight in a distant band can pull a mark far out, and the centre too.", "The shares of the highest filled and the lowest empty state are means over any states that are degenerate with them. Those within 0.3 eV can differ, since a flatter band nearby can outweigh that state.", "The remaining notes are on the crystal's structure and ground state.", "The gap in r²SCAN+rVV10 is typically 20 to 30% too narrow, by our tests."], "caution": "Some of these results are doubtful; see the notes after them.", "values": {"filled_shells": {"K 3p": {"electrons_per_atom": 6.0, "centre_eV": -12.7, "lower_mark_eV": -12.9, "upper_mark_eV": -12.6}, "Zr 4d": {"electrons_per_atom": 2.7, "centre_eV": null, "lower_mark_eV": null, "upper_mark_eV": -1.0}, "S 3p": {"electrons_per_atom": 5.0, "centre_eV": -0.91, "lower_mark_eV": -1.7, "upper_mark_eV": -0.1}}, "shares_within_0.3_eV_of_the_valence_band_top_percent": {"S 3p": 97, "the rest": 3}, "shares_within_0.3_eV_of_the_conduction_band_bottom_percent": {"Zr 4d": 49, "S 3p": 9, "the rest": 41}, "shares_of_the_highest_filled_state_percent": {"S 3p": 98, "the rest": 2}, "shares_of_the_lowest_empty_state_percent": {"Zr 4d": 3, "S 3p": 1, "the rest": 96}}, "structure": {"cell": {"a": 7.565, "b": 7.922, "c": 10.629, "alpha": 74.18, "beta": 82.53, "gamma": 68.98}, "sites": [["K", "2i", 0.2114, 0.5072, 0.0612], ["K", "2i", 0.2154, 0.2214, 0.4429], ["K", "2i", 0.2812, 0.0389, 0.8604], ["K", "2i", 0.2725, 0.5481, 0.6534], ["Zr", "2i", 0.2377, 0.8471, 0.2548], ["S", "2i", 0.0423, 0.17, 0.1707], ["S", "2i", 0.0422, 0.6527, 0.3189], ["S", "2i", 0.4225, 0.8156, 0.4314], ["S", "2i", 0.4714, 0.7214, 0.0977]], "relaxed_in": "r²SCAN+rVV10", "starting_structure": "a guess, made by putting other elements into another crystal's structure, and relaxing or resizing it with learned potentials"}, "ground_state": {"method": "r²SCAN+rVV10", "program": "our DFT code", "energy_above_hull_meV_per_atom": 0, "magnetic_order": "none"}, "notes_on_the_results": {"notes": ["Part of Zr 4d lies far down, among the s bands, which pull its lower mark down to −7.5 eV, and can pull its centre too, which comes out at −1.65 eV, so neither is given as a value.", "The highest energy at which K 3p holds most of the states is −12.52 eV, and the next band begins 1.55 eV above that.", "The rest of the states lies in shells that aren't named, such as most elements' outer s, or in no orbital, as between the atoms. At the conduction-band bottom it is so large that the named shells are a poor description. Most metals' empty p shells aren't projected on, so their neighbours' counts and shares take in part of that weight."]}, "run_times": {"this_property": ["Our DFT code, r²SCAN+rVV10 single point with density of states (18 atoms, 48 k-points, 384-point k-mesh for the density of states): 1.7 min on 16 vCPUs (Intel Xeon)."]}}